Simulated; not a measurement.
{"series": "Ions by the loss of OMe from Si(OH)(OMe)ₙ, in the gas", "what_changes": "the number of OMe ligands, n", "about": "These values are gathered from the members' own records, and the series may have further members that aren't given here. A pair of members is compared in the methods that have both. The methods disagree on it if two put it in opposite orders, each by more than any stated margin, and it's otherwise too close to tell if one is within that margin. Signs are counted likewise. A percentage is null where the mean size is within the margin. Agreement between methods doesn't show that they're right.", "quantities": [{"quantity": "the threshold at 0 K of dissociative attachment, with the electron on what is lost, in eV", "methods_and_checks": ["A threshold is the least energy that an electron has to bring for the parts at rest, with no barrier or resonance calculated, and a negative one means that the step gives out energy. Single points in PySCF, in a triple-zeta basis with diffuse functions (quadruple zeta for CCSD(T)), on ωB97X-D3(BJ) structures, with a shared spin–orbit shift and, unless the value is vertical, zero-point energy. A member may never have been made. Each ion has the lowest form that any start reached. Other isomers weren't searched for, and may lie lower. Thresholds of attachment aren't checked against measurements."], "members": [{"member": "e⁻ + Si(OH)(OMe)2 → Si(OH)(OMe) + OCH3⁻", "ωB97M-V": 1.15, "PBE0-D3(BJ)": 1.41, "r²SCAN-D4": 1.52, "B2GP-PLYP-D3(BJ)": 1.36, "CCSD(T)": 1.31}, {"member": "e⁻ + Si(OH)(OMe)3 → Si(OH)(OMe)2 + OCH3⁻", "ωB97M-V": 3.88, "PBE0-D3(BJ)": 3.63, "r²SCAN-D4": 3.56, "B2GP-PLYP-D3(BJ)": 3.81, "CCSD(T)": 3.88}], "agreement": {"margin": 0.05, "all methods": {"on_each_member's_sign": {"agree": 2, "disagree": 0}, "on_each_pair's_order": {"agree": 1, "disagree": 0}}, "PBE0-D3(BJ) against ωB97M-V": {"on_each_member's_sign": {"agree": 2, "disagree": 0}, "on_each_pair's_order": {"agree": 1, "disagree": 0}, "mean_difference": 0.005, "mean_absolute_difference_as_percent_of_the_mean_size": 10.1, "mean_absolute_difference_in_changes_between_members_as_percent_of_their_mean_size": 18.7}, "r²SCAN-D4 against ωB97M-V": {"on_each_member's_sign": {"agree": 2, "disagree": 0}, "on_each_pair's_order": {"agree": 1, "disagree": 0}, "mean_difference": 0.025, "mean_absolute_difference_as_percent_of_the_mean_size": 13.7, "mean_absolute_difference_in_changes_between_members_as_percent_of_their_mean_size": 25.3}, "B2GP-PLYP-D3(BJ) against ωB97M-V": {"on_each_member's_sign": {"agree": 2, "disagree": 0}, "on_each_pair's_order": {"agree": 1, "disagree": 0}, "mean_difference": 0.07, "mean_absolute_difference_as_percent_of_the_mean_size": 5.6, "mean_absolute_difference_in_changes_between_members_as_percent_of_their_mean_size": 10.3}, "CCSD(T) against ωB97M-V": {"on_each_member's_sign": {"agree": 2, "disagree": 0}, "on_each_pair's_order": {"agree": 1, "disagree": 0}, "mean_difference": 0.08, "mean_absolute_difference_as_percent_of_the_mean_size": 3.2, "mean_absolute_difference_in_changes_between_members_as_percent_of_their_mean_size": 5.9}}}]}